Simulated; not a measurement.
{"series": "Pairs of C on a site of Al with a defect on a site of Al in α-Al2O3, at the charge +3", "what_changes": "the partner", "about": "These values are gathered from the members' own records, and the series may have further members that aren't given here. A pair of members is compared in the methods that have both. The methods disagree on it if two put it in opposite orders, each by more than any stated margin, and it's otherwise too close to tell if one is within that margin. Signs are counted likewise. A percentage is null where the mean size is within the margin. Agreement between methods doesn't show that they're right.", "quantities": [{"quantity": "the relaxation volume with the Fermi level tied to the conduction band's edge, in Å³", "methods_and_checks": ["Plane-wave PAW DFT, from supercells' stresses, with each method on its own lattice. Against measurements, and as a share of their mean size, HSE06 missed the volumes of 12 dopants in Si, Ge, GaAs and diamond by 20% on average, the pressure shifts of 16 levels in Si, Ge, GaAs and InP by 19%, and the traceless dipoles of 6 defects in Si and diamond by 26%, with every clear sign right. Most of those levels' shifts are largely the band's own. No other host was checked, and so no oxide or nitride."], "members": [{"member": "C on a site of Al", "HSE06": 29.9, "DD-r²SCAN": 28.8, "HSEsol": 28.4}, {"member": "Ga on a site of Al", "HSE06": 33.6, "DD-r²SCAN": 32.6, "r²SCAN": 32.3}], "agreement": {"margin": 0.7, "all methods": {"on_each_member's_sign": {"agree": 2, "disagree": 0}, "on_each_pair's_order": {"agree": 1, "disagree": 0}}, "DD-r²SCAN against HSE06": {"on_each_member's_sign": {"agree": 2, "disagree": 0}, "on_each_pair's_order": {"agree": 1, "disagree": 0}, "mean_difference": -1.05, "mean_absolute_difference_as_percent_of_the_mean_size": 3.3, "mean_absolute_difference_in_changes_between_members_as_percent_of_their_mean_size": 2.7}}}]}